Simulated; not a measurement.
{"material": "P6₃mc GaN(10-10) on R-3m NaRhO₂(0001)", "family": "junctions of semiconductors and insulators", "design": {"substrate": "NaRhO2", "film": "GaN", "fit": 1}, "method": "One abrupt interface between two stoichiometric slabs in vacuum, at 0 K, with the film strained to the substrate. Indices are on the axes of each space group's standard setting. Each crystal was relaxed beforehand in r²SCAN+rVV10 in VASP. The learned potential PET-MAD ranked its faces and endings, and with D3 chose the arrangement, and but for magnetic metals and some other magnets set the film's thinning and inner displacements and each slab's far face, which DFT holds as they are. r²SCAN+rVV10 in our DFT code (PAW, 480 eV, dipole correction) relaxed up to 6 Å on each side of the interface, and the same atoms of each slab alone, for up to three pairs of endings. The values are those of the pair with the highest work of separation less the cost of its two cuts, which is the potential's less what the bare slabs gain in DFT. Band edges are those of the unstrained bulk crystals in HSE06, plus any spin–orbit shift from r²SCAN in VASP, lined up by the atoms' potentials in each slab's middle, and followed to the interface along any field there.", "check_against_measurements": {"summary": "The valence offsets were compared with published measurements on 103 pairs, whatever face was measured, and the conduction offsets on 40, many of them derived from measured gaps. They were 0.91 and 0.93 eV off (root mean square). Half of the valence offsets were within 0.38 eV, but 19 missed by over 1 eV, and the worst by 3.9 eV. Sorted afterwards, those with a face that is said to be made neutral by a partly filled plane, or with a warning of a field, did no better than predicting no change, and those with a gap of over 6 eV were about 1.2 eV off. The work and the dipole are unchecked. About a fifth of the library was added after this comparison: most of its magnets, ordered alloys and semimetals, every crystal of over 24 atoms, and those with Pr, Nd or a noble gas.", "properties": {"valence offset": {"bar": "missed, with a mean error in a change of 0.92 eV, against a bar of 0.35 and 1.76 for predicting no change", "least_change_taken_as_resolved": "0.95 eV"}, "conduction offset": {"bar": "missed, with a mean error in a change of 0.70 eV, against a bar of 0.35 and 1.42 for predicting no change", "least_change_taken_as_resolved": "0.95 eV"}}}, "known_limit": "Our DFT code often warns that a k-mesh, which is shifted off Γ, lacks the crystal's symmetry. For 107 bulk crystals with that warning, the HSE06 gaps were within 0.1 eV of VASP's. Its effect on the slabs is untested.", "warnings": ["Nothing tests how far the two crystals would react in time, or whether this interface could be grown. Other faces, endings or oxygen contents can give very different values."], "caution": "Some of these results are doubtful; see the notes after them.", "substrate": {"formula": "NaRhO2", "space_group": "R-3m", "lattice_lengths_A": [3.111, 3.111, 15.156], "face": "(0001)", "cells_in_the_ending": 2, "outer_planes_before_relaxing": "Na, O₂ at 1.5 Å, Rh₂ at 2.5 Å", "on_the_relaxed_bare_face": "each element's outermost atom lies at a depth of 0.0 Å for Na, 1.3 Å for O and 2.3 Å for Rh", "hse06_gap_eV": 3.25, "r2scan_rvv10_gap_without_spin_orbit_coupling_eV": 1.73, "spin_orbit_coupling_included": true, "bare_ionisation_energy_eV": 3.03, "bare_electron_affinity_eV": -0.22}, "film": {"formula": "GaN", "space_group": "P6_3mc", "lattice_lengths_A": [3.182, 3.182, 5.183], "face": "(10-10)", "cells_in_the_ending": 1, "outer_planes_before_relaxing": "GaN, GaN at 0.9 Å, GaN at 2.8 Å", "on_the_relaxed_bare_face": "each element's outermost atom lies at a depth of 0.0 Å for N and 0.2 Å for Ga", "note": "The lattice lengths are the unstrained crystal's, and the bare levels the strained film's.", "hse06_gap_eV": 3.2, "r2scan_rvv10_gap_without_spin_orbit_coupling_eV": 2.32, "spin_orbit_coupling_included": true, "bare_ionisation_energy_eV": 6.61, "bare_electron_affinity_eV": 3.41}, "fit": "1 cell of GaN(10-10) on 2 of NaRhO₂(0001), with [1-210] along [11-20], in 16.8 Å² and 60 atoms; the film is strained by +4.0% and −2.2% in the plane and −0.1% along its normal", "values": {"valence_offset_eV": -1.9, "conduction_offset_eV": -1.95, "work_of_separation_J_per_m2": 1.1, "shortest_distance_across_A": 2.52, "interface_dipole_eV": 1.68, "alignment": "staggered (type II), with the lower conduction edge in GaN and the higher valence edge in NaRhO₂"}, "standard_errors": {"valence_offset_eV": 0.2, "conduction_offset_eV": 0.2, "interface_dipole_eV": 0.2}, "definitions": {"valence_offset_eV": "The film's valence edge less the substrate's.", "conduction_offset_eV": "The film's conduction edge less the substrate's.", "work_of_separation_J_per_m2": "The energy to part the interface into two relaxed slabs, with the film still strained.", "shortest_distance_across_A": "The shortest distance between an atom of the substrate and one of the film.", "interface_dipole_eV": "How far joining raises the film's levels against the substrate's, from where a common vacuum level puts them.", "standard_errors": "Rough allowances for tied endings, a field in a slab, charge in r²SCAN's bands or a semimetal's gap on the k-mesh. They aren't statistical, and leave out the method's own error."}, "search": ["the learned potential PET-MAD, with D3's dispersion, relaxed 32 placings, and has a work of separation of 1.43 J/m² for this one", "NaRhO₂(0001) is made neutral by a partly filled outer plane, and ends, before relaxing and in 2 cells of its face, in Na, O₂ at 1.5 Å, Rh₂ at 2.5 Å", "GaN ends, before relaxing and in one cell of its face, in GaN, GaN at 0.9 Å, GaN at 2.8 Å"], "other_endings": [], "bonding": "shortest distance across 2.52 Å (N–Na, the film's atom first); contacts within 1.17 times their covalent radii and 0.7 Å of both atoms' shortest: N–Na 11.9 per nm² at 2.52–2.53 Å, Ga–Na 6.0 per nm² at 2.84 Å", "structure": {"cell_A": [[-1.555, 2.694, 0.0], [-4.666, -2.694, 0.0], [0.0, 0.0, 53.76]], "symbols": "Na O O Rh Rh O O Na Na O O Rh Rh O O Na Na O O Rh Rh O O Na Na O O Rh Rh O O Na Ga N Ga N Ga N Ga N Ga N Ga N Ga N Ga N Ga N Ga N Ga N Ga N Ga N Ga N", "substrate_atoms": 32, "positions_from_the_learned_potential_A": [[-4.69, 0.88, 7.31], [-6.21, 0.01, 8.65], [-3.12, -0.01, 8.6], [-1.55, -0.89, 9.62], [-4.67, -0.9, 9.67], [-3.1, -1.79, 10.69], [-1.57, 0.89, 10.68], [-3.11, -0.0, 12.16], [-6.22, 0.0, 12.16], [-4.67, -0.9, 13.65], [-3.11, 1.8, 13.65], [-1.56, 0.9, 14.68], [-4.67, 0.9, 14.68], [-3.11, -0.0, 15.71], [-1.56, 2.69, 15.71], [-3.11, 1.8, 17.2], [-4.67, -0.9, 17.2], [-4.67, 0.9, 18.7], [-1.56, 0.9, 18.7], [-6.22, -0.0, 19.73], [-3.11, -0.0, 19.73], [-3.11, 1.8, 20.76], [-4.67, -0.9, 20.76], [-1.56, 0.9, 22.26], [-4.66, 0.89, 22.26], [-3.12, -0.01, 23.71], [-6.22, 0.0, 23.72], [-4.68, -0.9, 24.77], [-3.1, 1.8, 24.75], [-1.56, 0.9, 25.75], [-4.67, 0.89, 25.77], [-3.08, 0.02, 27.12], [-3.43, -0.2, 46.19], [-4.98, -1.1, 46.45], [-1.7, 2.59, 45.65], [-3.42, 1.6, 45.58], [-4.07, 1.23, 43.68], [-5.78, 0.24, 43.74], [-0.93, 1.24, 42.82], [-2.66, 0.25, 42.81], [-3.28, -0.11, 40.98], [-5.0, -1.1, 40.99], [-1.72, 2.58, 40.06], [-3.45, 1.59, 40.05], [-4.06, 1.24, 38.23], [-5.78, 0.24, 38.24], [-0.95, 1.24, 37.3], [-2.67, 0.25, 37.3], [-3.28, -0.11, 35.48], [-5.0, -1.1, 35.48], [-1.72, 2.58, 34.55], [-3.45, 1.59, 34.54], [-4.05, 1.24, 32.74], [-5.78, 0.24, 32.7], [-0.97, 1.22, 31.84], [-2.68, 0.24, 31.79], [-3.27, -0.11, 29.96], [-5.0, -1.1, 29.9], [-1.88, 2.49, 29.29], [-3.47, 1.58, 29.04]], "relaxed_positions_A": [[-4.69, 0.88, 7.31], [-6.21, 0.01, 8.65], [-3.12, -0.01, 8.6], [-1.55, -0.89, 9.62], [-4.67, -0.9, 9.67], [-3.1, -1.79, 10.69], [-1.57, 0.89, 10.68], [-3.11, -0.0, 12.16], [-6.22, 0.0, 12.16], [-4.67, -0.9, 13.65], [-3.11, 1.8, 13.65], [-1.56, 0.9, 14.68], [-4.67, 0.9, 14.68], [-3.11, 0.0, 15.71], [-1.56, 2.69, 15.71], [-3.11, 1.8, 17.2], [-4.67, -0.9, 17.2], [-4.67, 0.9, 18.7], [-1.56, 0.9, 18.7], [-6.22, 0.0, 19.73], [-3.11, 0.0, 19.73], [-3.11, 1.8, 20.76], [-4.67, -0.9, 20.76], [-1.55, 0.9, 22.26], [-4.66, 0.9, 22.27], [-3.1, 0.0, 23.77], [-6.21, 0.0, 23.77], [-4.67, -0.9, 24.8], [-3.09, 1.8, 24.79], [-1.53, 0.91, 25.78], [-4.67, 0.89, 25.79], [-3.09, 0.01, 27.14], [-3.45, -0.21, 46.2], [-5.01, -1.11, 46.46], [-1.72, 2.58, 45.67], [-3.45, 1.59, 45.6], [-4.1, 1.22, 43.7], [-5.8, 0.23, 43.75], [-0.95, 1.23, 42.84], [-2.68, 0.23, 42.82], [-3.3, -0.12, 41.0], [-5.03, -1.12, 41.0], [-1.75, 2.57, 40.07], [-3.47, 1.58, 40.06], [-4.08, 1.23, 38.24], [-5.8, 0.23, 38.25], [-0.97, 1.23, 37.32], [-2.69, 0.23, 37.31], [-3.3, -0.12, 35.49], [-5.03, -1.12, 35.5], [-1.75, 2.57, 34.56], [-3.47, 1.58, 34.56], [-4.07, 1.23, 32.74], [-5.8, 0.23, 32.73], [-0.98, 1.22, 31.83], [-2.7, 0.23, 31.82], [-3.29, -0.11, 29.97], [-5.02, -1.11, 29.94], [-1.87, 2.5, 29.21], [-3.48, 1.57, 29.08]], "largest_force_eV_per_A": 0.024}, "notes_on_the_results": {"warnings": ["Alone, the slab of NaRhO₂ has states deep in its gap, as a face that isn't fully reconstructed does. Its bare levels, the dipole and the work may therefore be far from a real surface's, and so may the line-up where the crystals hardly bond.", "In r²SCAN's narrower gaps the two crystals' bands overlap, so charge that passes between them may make the offsets too small."]}, "run_times": ["structure search with the learned potential PET-MAD and D3 (60 atoms): 127 s on 16 vCPUs (AMD EPYC).", "r²SCAN+rVV10 potentials and edges of a bulk crystal in our DFT code, 2 runs (4 atoms): 4 to 6 s each on 16 vCPUs (AMD EPYC, Intel Xeon).", "HSE06 band edges of a bulk crystal in our DFT code, 2 runs (4 atoms): 7 to 9 s each on 16 vCPUs (AMD EPYC, Intel Xeon).", "r²SCAN+rVV10 relaxation of a slab in our DFT code, 2 runs (32 to 60 atoms): 101 to 741 s each on 16 vCPUs (AMD EPYC).", "r²SCAN+rVV10 single point of a slab in our DFT code, 2 runs (32 to 60 atoms): 63 to 400 s each on 16 vCPUs (AMD EPYC).", "r²SCAN+rVV10 relaxation of a slab in our DFT code (28 atoms): 37 s on 16 vCPUs (AMD EPYC).", "r²SCAN+rVV10 single point of a slab in our DFT code (28 atoms): 11 s on 16 vCPUs (AMD EPYC)."]}